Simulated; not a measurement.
{"subject": "Segregation of P to the Σ11 (113)[1-10] symmetric tilt boundary of Ag (fcc)", "series": ["Guests at the Σ11 (113)[1-10] symmetric tilt boundary of Ag (fcc), in which the guest changes", "P at the grain boundaries of Ag (fcc), in which the boundary changes", "P at the Σ11 (113)[1-10] symmetric tilt boundary of fcc metals, in which the host changes"], "method": "Plane-wave PAW r²SCAN, at a cutoff of 420 eV, with no spin–orbit coupling, zero-point energy or entropy. The periodic cell has 110 sites and one guest for every 0.70 nm² of the boundary, 8.7 Å from its images. Its size is fixed, and its second boundary, whose atoms are held, is 13.8 Å away. The learned potential PET-MAD proposed forms at the boundary from 46 starts. r²SCAN relaxed 6 of those forms, mostly the likeliest to be lowest. The perfect crystal, in a cell of 108 sites, was searched likewise. The starts had the guest both on sites and in holes, and an atom that it replaces goes to the perfect crystal. A guest beside a vacancy wasn't tried, and a large one may lie lower there. Relaxations ran to 0.015 eV/Å, looser than the program's default, on 6 k-points with a Gaussian smearing of 0.25 eV. Each energy is a single point on 30 k-points, at a smearing of 0.15 eV, with a search for lower electronic states, extrapolated to no smearing. In those the program solves a few k-points and interpolates to the rest, which isn't its default, and the search's trials take a coarser mesh. The other cells' meshes are about as dense. The other methods are such single points on r²SCAN's lowest structures, scaled to their own volume of Ag: PBEsol (330 eV, lengths × 0.9869) and RPBE (330 eV, lengths × 1.0255). Neighbours are an element's atoms up to 1.25 times as far as its nearest. A segregation energy is a form's energy less that of the guest's lowest form in the perfect crystal, so a negative one means that the boundary binds it. Whether the guest would dissolve or precipitate isn't tested.", "known_errors": "In our tests on 14 cases in metals, twice the area moved the lowest segregation energy by 0.04 eV on average (6% of the mean size, and at most 0.20 eV), and the change in the work of separation by 0.05 eV on average (5% of the mean size, and at most 0.39 eV). Harder searches on other potentials found a form over 0.05 eV lower, in the bulk or at the boundary, in none of 40 random cases, and on the faces in 1 of 40.", "lab_check": "This sort missed its lab check, of segregation energies in metals. Differences between guests' enthalpies in one metal were off by 0.43 eV, or 139% of their measured size. The median of three of our higher-energy boundaries stood for a polycrystal. Ours is the lowest site's energy at 0 K, while a measurement is made hot, and averages over many sites.", "clean_boundary": {"method": "r²SCAN", "crystal": "fcc", "sigma": 11, "disorientation_deg": 50.48, "energy_J_m2": 0.181, "excess_volume_A": 0.16, "work_of_separation_J_m2": 1.95, "roomiest_hole_radius_A": 2.21, "roomiest_hole_radius_in_the_bulk_A": 2.05, "repeat_in_coincidence_cells": 1, "found_by": "A search of 4,305 trials on interatomic potentials, ranked by the learned PET-MAD, varied the grains' slide, the boundary's number of atoms and its repeat, at the crystal's composition. r²SCAN relaxed the lowest candidates, and this is the lowest of those that ended soundly, or the simplest that ties with it."}, "in_the_perfect_crystal": [{"form": "in place of Ag", "r²SCAN": {"site_without_the_guest": {"neighbours": "12 Ag at a mean 2.90 Å", "Voronoi_volume_A3": 17.3}, "guest_to_neighbours_A": {"Ag": [2.88, 2.88, 2.88, 2.89, 2.89, 2.89, 2.89, 2.89, 2.89, 2.9, 2.9, 2.9]}, "guest_Voronoi_volume_A3": 17.1, "largest_move_of_the_host_A": 0.02, "guest_Bader_charge_e": -0.49}}, {"form": "interstitial", "r²SCAN": {"nearest_site_of_the_clean_cell_A": 2.03, "guest_to_neighbours_A": {"Ag": [2.38, 2.38, 2.38, 2.39, 2.39, 2.39]}, "guest_Voronoi_volume_A3": 13.4, "largest_move_of_the_host_A": 0.35, "guest_Bader_charge_e": -0.31, "above_the_lowest_eV": 1.3}}], "at_the_boundary": [{"form": "in place of Ag, 1.4 Å from the plane", "such_places_per_nm2": 14.31, "r²SCAN": {"site_without_the_guest": {"neighbours": "11 Ag at a mean 2.89 Å", "Voronoi_volume_A3": 17.8}, "guest_to_neighbours_A": {"Ag": [2.67, 2.77, 2.77, 2.77, 2.77, 2.81, 2.87, 2.87, 3.0, 3.13, 3.13]}, "guest_Voronoi_volume_A3": 17.2, "largest_move_of_the_host_A": 0.19, "guest_Bader_charge_e": -0.47, "segregation_energy_eV": -0.07}}, {"form": "in place of Ag, 2.5 Å from the plane", "such_places_per_nm2": 14.31, "r²SCAN": {"site_without_the_guest": {"neighbours": "12 Ag at a mean 2.91 Å", "Voronoi_volume_A3": 17.4}, "guest_to_neighbours_A": {"Ag": [2.78, 2.79, 2.79, 2.85, 2.85, 2.88, 2.89, 2.98, 3.0, 3.01, 3.01, 3.01]}, "guest_Voronoi_volume_A3": 17.2, "largest_move_of_the_host_A": 0.06, "guest_Bader_charge_e": -0.48, "segregation_energy_eV": 0.08}}, {"form": "in place of Ag, 3.8 Å from the plane (the tightest site)", "such_places_per_nm2": 14.31, "r²SCAN": {"site_without_the_guest": {"neighbours": "12 Ag at a mean 2.90 Å", "Voronoi_volume_A3": 17.2}, "guest_to_neighbours_A": {"Ag": [2.85, 2.86, 2.86, 2.87, 2.87, 2.87, 2.87, 2.89, 2.89, 2.94, 2.94, 2.95]}, "guest_Voronoi_volume_A3": 17.0, "largest_move_of_the_host_A": 0.05, "guest_Bader_charge_e": -0.48, "segregation_energy_eV": 0.09}}, {"form": "in place of Ag, on the plane (the roomiest site)", "such_places_per_nm2": 7.16, "r²SCAN": {"site_without_the_guest": {"neighbours": "12 Ag at a mean 2.94 Å", "Voronoi_volume_A3": 18.3}, "guest_to_neighbours_A": {"Ag": [2.88, 2.88, 2.9, 2.9, 2.91, 2.91, 2.95, 2.95, 2.95, 2.95, 3.01, 3.02]}, "guest_Voronoi_volume_A3": 18.1, "largest_move_of_the_host_A": 0.06, "guest_Bader_charge_e": -0.5, "segregation_energy_eV": 0.12}}, {"form": "interstitial, on the plane", "such_places_per_nm2": 7.16, "r²SCAN": {"nearest_site_of_the_clean_cell_A": 2.19, "guest_to_neighbours_A": {"Ag": [2.44, 2.44, 2.45, 2.45, 2.45, 2.45, 2.82, 2.85]}, "guest_Voronoi_volume_A3": 13.3, "largest_move_of_the_host_A": 0.27, "guest_Bader_charge_e": -0.4, "segregation_energy_eV": 0.21}}, {"form": "near a site of Ag, whose atom it has pushed into a hole, 2.6 Å from the plane", "such_places_per_nm2": 14.31, "r²SCAN": {"site_without_the_guest": {"neighbours": "11 Ag at a mean 2.89 Å", "Voronoi_volume_A3": 17.8}, "guest_off_that_site_A": 1.48, "guest_to_neighbours_A": {"Ag": [2.44, 2.44, 2.45, 2.45, 2.45, 2.45, 2.72, 2.97]}, "guest_Voronoi_volume_A3": 13.3, "largest_move_of_the_host_but_for_the_pushed_atom_A": 1.42, "guest_Bader_charge_e": -0.4, "segregation_energy_eV": 0.4}}], "lowest_form": {"segregation_energy_eV": {"r²SCAN": -0.07, "PBEsol": -0.13, "RPBE": -0.06}, "agreement": "The methods agree on the sign. In r²SCAN, PBEsol and RPBE the boundary binds the guest. They span 0.07 eV, or 54% of the largest."}, "cohesion": {"method": "The cell is parted at the weakest cut that was found for the clean boundary (others may be as weak) by 13 Å of vacuum, with a dipole correction, and relaxed. The change in the work of separation is the guest's energy on the faces less that in its lowest form at the boundary (Rice and Wang's measure), so a positive one strengthens it and a negative one embrittles it. This is ideal brittle parting, with no plasticity, and it matters only as far as the guest gathers there. r²SCAN relaxed 3 of the potential's forms on the faces.", "lab_check": "This sort passed its lab check, of the sign of a guest's effect on cohesion in metals. Most of those measurements are loose, and the size of the change is unchecked.", "with_the_guest_in_its_lowest_form_on_or_just_under_either_face": {"form": "in place of Ag, 0.3 Å beneath the outermost plane of a face, though open to the vacuum", "r²SCAN": {"site_without_the_guest": {"neighbours": "7 Ag at a mean 2.85 Å"}, "guest_off_that_site_A": 0.33, "guest_to_neighbours_A": {"Ag": [2.64, 2.64, 2.65, 2.65, 2.67, 2.85, 2.85]}, "largest_move_of_the_host_A": 0.19, "guest_Bader_charge_e": -0.5, "change_in_work_function_eV": 0.1, "segregation_energy_eV": -0.78}, "change_in_work_of_separation_eV_per_guest": {"r²SCAN": -0.71, "PBEsol": -0.67, "RPBE": -0.55}, "at_this_coverage": {"r²SCAN": {"J_m2": -0.16, "percent_of_the_clean_work": -8.4}}, "agreement": "The methods agree on the sign. In r²SCAN, PBEsol and RPBE it lowers the work of separation of the boundary. They span 0.16 eV, or 23% of the largest."}, "with_the_guest_left_where_that_cut_finds_it": "the same form"}, "structure": {"about": "The lowest form at the boundary, relaxed in r²SCAN, in Å, from the guest outwards. The boundary is normal to z.", "cell": [[7.257, 4.814, 0.0], [-7.257, 4.814, 0.0], [0.0, 0.0, 27.546]], "atoms": "P 0.00 0.00 0.00; Ag 0.00 -0.06 2.67; Ag -1.45 -0.49 -2.31; Ag 1.45 -0.49 -2.31; Ag -1.44 2.14 -1.02; Ag 1.44 2.14 -1.02; Ag 0.00 -2.63 -0.98; Ag -2.86 -0.07 0.14; Ag 2.86 -0.07 0.14; Ag 0.00 2.60 1.49; Ag -1.47 -2.31 1.51; Ag 1.47 -2.31 1.51; Ag 0.00 1.74 -3.55; Ag -2.91 -0.05 2.88; Ag 2.92 -0.05 2.88; Ag -2.93 -2.69 -1.02; Ag 2.93 -2.69 -1.02; Ag -2.91 2.58 1.51; Ag 2.91 2.57 1.51; Ag -1.44 2.13 4.01; Ag 1.44 2.13 4.01; Ag 0.00 -2.65 4.01; Ag 0.00 -0.91 -4.78; Ag -2.90 1.70 -3.53; Ag 2.90 1.70 -3.53; Ag -1.45 -3.10 -3.51; Ag 1.45 -3.10 -3.51; Ag 0.00 4.34 -2.31; Ag -4.35 -0.50 -2.31; Ag 4.35 -0.50 -2.31; Ag -1.43 -0.47 5.26; Ag 1.43 -0.47 5.26; Ag -2.90 -2.67 4.03; Ag 2.90 -2.67 4.03; Ag -2.89 -0.91 -4.78; Ag 2.90 -0.91 -4.78; Ag -5.79 -0.05 0.12; Ag 5.79 -0.05 0.12; Ag -1.45 1.28 -6.01; Ag 1.45 1.28 -6.01; Ag -5.81 -0.06 2.87; Ag 5.81 -0.06 2.87; Ag 0.00 1.72 6.52; Ag 0.00 4.33 5.32; Ag -4.35 -0.49 5.32; Ag 4.36 -0.49 5.32; Ag 0.00 -3.53 -5.99; Ag -2.89 1.71 6.51; Ag 2.90 1.71 6.51; Ag -1.45 -3.09 6.51; Ag 1.45 -3.09 6.51; Ag -4.36 1.28 -6.00; Ag 4.36 1.28 -6.00; Ag -1.45 -1.35 -7.27; Ag 1.45 -1.35 -7.27; Ag -5.80 -0.91 -4.78; Ag 5.80 -0.91 -4.78; Ag 0.00 -0.91 7.76; Ag 0.00 3.46 -7.26; Ag -2.89 -0.92 7.76; Ag 2.89 -0.92 7.76; Ag 0.00 0.85 -8.46; Ag -4.35 -1.35 -7.26; Ag 4.35 -1.35 -7.26; Ag -2.90 0.84 -8.46; Ag 2.90 0.84 -8.46; Ag -1.45 1.27 8.99; Ag 1.45 1.27 8.99; Ag 0.00 -3.53 8.98; Ag -5.80 -0.91 7.78; Ag 5.81 -0.91 7.78; Ag 0.00 -1.79 -9.76; Ag -4.35 1.28 8.98; Ag 4.35 1.28 8.98; Ag -5.81 0.84 -8.46; Ag 5.81 0.84 -8.46; Ag -1.45 3.03 -9.76; Ag 1.45 3.03 -9.76; Ag -2.90 -1.79 -9.76; Ag 2.90 -1.79 -9.76; Ag -1.45 -1.35 10.24; Ag 1.45 -1.35 10.24; Ag 0.00 3.46 10.25; Ag 1.45 0.41 -10.91; Ag -1.45 0.41 -10.91; Ag -4.35 -1.36 10.25; Ag 4.35 -1.36 10.25; Ag 0.00 0.84 11.45; Ag 4.35 0.41 -10.91; Ag -4.35 0.41 -10.91; Ag 0.00 -4.40 -10.91; Ag -2.90 0.84 11.45; Ag 2.90 0.84 11.45; Ag 0.00 2.61 -12.28; Ag 1.45 -2.20 -12.28; Ag -1.45 -2.20 -12.28; Ag -5.80 0.84 11.45; Ag 5.81 0.84 11.45; Ag 0.00 -1.79 12.74; Ag 2.90 2.61 -12.28; Ag -2.90 2.61 -12.28; Ag -1.45 3.03 12.74; Ag 1.45 3.03 12.74; Ag -2.90 -1.79 12.74; Ag 2.90 -1.79 12.74; Ag 1.45 0.41 -13.65; Ag -1.45 0.41 -13.65; Ag 4.35 0.41 -13.65; Ag -4.35 0.41 -13.65; Ag 0.00 -4.40 -13.65"}, "run_times": ["relaxations with the learned potential PET-MAD, which propose the guest's sites, 3 runs (108 to 110 atoms): 85 to 195 s each on 16 vCPUs (AMD EPYC, Intel Xeon).", "r²SCAN relaxation, 13 runs (108 to 111 atoms): 103 to 583 s each on 8 vCPUs (AMD EPYC, AMD EPYC 9755, Intel Xeon).", "r²SCAN single point, with a search for lower electronic states, in the DFT code (108 atoms): 31 s on one H200.", "r²SCAN single point, with a search for lower electronic states, in the DFT code, 3 runs (108 to 110 atoms): 165 to 654 s each on 16 vCPUs (AMD EPYC, AMD EPYC 9755).", "PBEsol stresses of the perfect crystal, for its lattice, in the DFT code (1 atoms): 7 s on 16 vCPUs (AMD EPYC).", "PBEsol single point, with a search for lower electronic states, in the DFT code, 5 runs (108 to 110 atoms): 17 to 28 s each on one H100.", "PBEsol single point, with a search for lower electronic states, in the DFT code (108 atoms): 17 s on one H200.", "RPBE stresses of the perfect crystal, for its lattice, in the DFT code (1 atoms): 5 s on 16 vCPUs (AMD EPYC).", "RPBE single point, with a search for lower electronic states, in the DFT code, 5 runs (108 to 110 atoms): 16 to 29 s each on one H100.", "RPBE single point, with a search for lower electronic states, in the DFT code (108 atoms): 14 s on one H200.", "r²SCAN single point, with a search for lower electronic states, in the DFT code, 9 runs (110 to 111 atoms): 33 to 48 s each on one H100.", "r²SCAN relaxation, 4 runs (110 to 111 atoms): 11 to 13 s each on one H100."]}